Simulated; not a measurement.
{"formula": "Fr2CaAt4", "space_group": "I4/mmm", "property": "Bader charges", "method": {"name": "r²SCAN+rVV10, with Bader's analysis of the density", "program": "our DFT code", "known_error": "In our tests on over 100 crystals, our DFT code's and VASP's mean charges of an element differed by 0.01 e in the median, and by about 0.3 e at most, in perchlorates, where our DFT code's match a calculation with all the electrons."}, "notes": ["A Bader charge is not an oxidation state: in a salt it's usually smaller, and in an alloy it also counts how the atoms share the space.", "Our own script averages the atoms' charges, and gives any maximum of the density on a bond between two like atoms of a non-metal or metalloid to those atoms.", "The values leave out spin–orbit coupling.", "The remaining notes are on the crystal's structure and ground state.", "Nearly all the compounds of At and Fr from which the hull is built are copies of like elements' compounds, so a missing competing phase is likelier than usual.", "Spin–orbit coupling, left out unless a result names it, is strong in At. In our r²SCAN tests it raised four astatides' formation energies by 0.2 eV per At atom, lowered KAtF₄'s by as much, and narrowed the astatides' gaps by up to 0.9 eV.", "The gap in r²SCAN+rVV10 is typically 20 to 30% too narrow, by our tests.", "With spin–orbit coupling a gap in r²SCAN+rVV10 is usually too narrow, so it needn't be nearer the real one than the gap without."], "structure": {"cell": {"a": 6.226, "c": 19.771}, "sites": [["Fr", "4e", 0, 0, 0.3604], ["Ca", "2a", 0, 0, 0], ["At", "4c", 0, 0.5, 0], ["At", "4e", 0, 0, 0.1624]], "relaxed_in": "r²SCAN+rVV10", "starting_structure": "a guess, made by putting other elements into another crystal's structure, with its cell estimated from like compounds, by learned potentials and a fit to DFT's volumes"}, "values": {"mean_charges_e": {"Fr": 0.83, "Ca": 1.47, "At": -0.78}, "mean_basin_volumes_Å3": {"Fr": 48.8, "Ca": 14.5, "At": 62.0}}, "ground_state": {"method": "r²SCAN+rVV10", "program": "our DFT code", "energy_above_hull_meV_per_atom": 33, "magnetic_order": "none"}, "notes_on_the_results": {"notes": ["The basins leave out 6% of the cell, where the density is under 0.001 electrons per bohr³."]}, "run_times": {"this_property": ["Our DFT code, r²SCAN+rVV10 single point with Bader charges (7 atoms, 100 k-points): 38 s on 4 vCPUs (Intel Xeon)."]}}